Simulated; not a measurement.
{"formula": "GeSbSe", "space_group": "Pnna", "property": "infrared spectrum", "method": {"name": "r²SCAN+rVV10, from the harmonic vibrations at Γ and the Born charges, with the response to a field in r²SCAN", "program": "dft", "known_error": "In our tests of r²SCAN on 200 measured infrared and Raman lines of 41 crystals, half of the frequencies were within 1.6% and nine in ten within 7%, soft ones worst, but no intensity was compared with a measurement."}, "notes": ["By symmetry, the optical modes are 8Ag + 9B1g + 10B2g + 9B3g, seen in Raman spectra alone; 8B1u + 9B2u + 8B3u, seen in infrared spectra alone; and 8Au, seen in neither.", "Only a few kinds of bond are examined in naming a mode's motion, so it may also stretch others.", "The lines are at their harmonic, transverse frequencies. Stability away from Γ wasn't calculated. Intensities are areas, averaged over directions and for a mole of the formula as it's written. A relative one has the largest as 100, and is null where symmetry forbids the line. Brackets give the direction of the field that is absorbed. Only the main shares of the kinetic energy are given.", "The values leave out spin–orbit coupling.", "The remaining notes are on the crystal's structure and ground state.", "The gap in r²SCAN+rVV10 is typically 20 to 30% too narrow, by our tests."], "caution": "Some of these results are doubtful; see the notes after them.", "structure": {"cell": {"a": 5.364, "b": 10.746, "c": 12.353}, "sites": [["Ge", "4c", 0.25, 0, 0.2419], ["Ge", "4d", 0.68, 0.25, 0.25], ["Sb", "8e", 0.0741, 0.5995, 0.8819], ["Se", "8e", 0.075, 0.6464, 0.3803]], "relaxed_in": "r²SCAN+rVV10", "starting_structure": "a guess, made by putting other elements into another crystal's structure, and relaxing or resizing it with learned potentials"}, "values": {"infrared_active_lines": 25, "strongest_line_cm-1": 241, "its_intensity_km_per_mol": 56.4, "total_intensity_km_per_mol": 296, "highest_polar_longitudinal_frequency_cm-1": 304, "lines": [{"frequency_cm-1": 23, "symmetry": "B2g", "relative_intensity": null, "raman_active": true, "kinetic_energy": "Se 45%, Ge 30%, Sb 25%"}, {"frequency_cm-1": 28, "symmetry": "B3g", "relative_intensity": null, "raman_active": true, "kinetic_energy": "Sb 46%, Ge 27%, Se 27%"}, {"frequency_cm-1": 29, "symmetry": "B2u (∥ b)", "relative_intensity": 6, "raman_active": false, "kinetic_energy": "Se 43%, Sb 41%, Ge 16%"}, {"frequency_cm-1": 31, "symmetry": "B2g", "relative_intensity": null, "raman_active": true, "kinetic_energy": "Sb 60%, Se 28%"}, {"frequency_cm-1": 38, "symmetry": "B1g", "relative_intensity": null, "raman_active": true, "kinetic_energy": "Sb 39%, Se 33%, Ge 28%"}, {"frequency_cm-1": 46, "symmetry": "Ag", "relative_intensity": null, "raman_active": true, "kinetic_energy": "Sb 46%, Se 27%, Ge 27%"}, {"frequency_cm-1": 48, "symmetry": "Au", "relative_intensity": null, "raman_active": false, "kinetic_energy": "Sb 46%, Se 28%, Ge 26%"}, {"frequency_cm-1": 50, "symmetry": "B2u (∥ b)", "relative_intensity": 6, "raman_active": false, "kinetic_energy": "Se 53%, Ge 24%, Sb 23%"}, {"frequency_cm-1": 55, "symmetry": "B1g", "relative_intensity": null, "raman_active": true, "kinetic_energy": "Se 93%"}, {"frequency_cm-1": 58, "symmetry": "B1u (∥ c)", "relative_intensity": 0, "raman_active": false, "kinetic_energy": "Se 93%"}, {"frequency_cm-1": 61, "symmetry": "B2g", "relative_intensity": null, "raman_active": true, "kinetic_energy": "Se 58%, Ge 22%, Sb 20%"}, {"frequency_cm-1": 67, "symmetry": "B2u (∥ b)", "relative_intensity": 9, "raman_active": false, "kinetic_energy": "Sb 52%, Se 35%"}, {"frequency_cm-1": 70, "symmetry": "B3g", "relative_intensity": null, "raman_active": true, "kinetic_energy": "Sb 74%, Se 19%"}, {"frequency_cm-1": 70, "symmetry": "B2g", "relative_intensity": null, "raman_active": true, "kinetic_energy": "Sb 57%, Se 26%, Ge 18%"}, {"frequency_cm-1": 71, "symmetry": "Ag", "relative_intensity": null, "raman_active": true, "kinetic_energy": "Se 76%"}, {"frequency_cm-1": 71, "symmetry": "B3u (∥ a)", "relative_intensity": 10, "raman_active": false, "kinetic_energy": "Sb 78%, Se 17%"}, {"frequency_cm-1": 74, "symmetry": "Au", "relative_intensity": null, "raman_active": false, "kinetic_energy": "Se 68%, Ge 17%, Sb 15%"}, {"frequency_cm-1": 74, "symmetry": "B1u (∥ c)", "relative_intensity": 0, "raman_active": false, "kinetic_energy": "Ge 40%, Sb 31%, Se 29%"}, {"frequency_cm-1": 75, "symmetry": "B1g", "relative_intensity": null, "raman_active": true, "kinetic_energy": "Ge 39%, Sb 32%, Se 29%"}, {"frequency_cm-1": 75, "symmetry": "B3u (∥ a)", "relative_intensity": 17, "raman_active": false, "kinetic_energy": "Se 67%, Ge 17%, Sb 15%"}, {"frequency_cm-1": 78, "symmetry": "B3g", "relative_intensity": null, "raman_active": true, "kinetic_energy": "Se 46%, Sb 30%, Ge 24%"}, {"frequency_cm-1": 89, "symmetry": "B3g", "relative_intensity": null, "raman_active": true, "kinetic_energy": "Se 43%, Sb 42%, Ge 15%"}, {"frequency_cm-1": 91, "symmetry": "B3u (∥ a)", "relative_intensity": 19, "raman_active": false, "kinetic_energy": "Sb 56%, Ge 23%, Se 20%"}, {"frequency_cm-1": 99, "symmetry": "Au", "relative_intensity": null, "raman_active": false, "kinetic_energy": "Se 46%, Sb 34%, Ge 20%"}, {"frequency_cm-1": 101, "symmetry": "Ag", "relative_intensity": null, "raman_active": true, "kinetic_energy": "Se 41%, Sb 36%, Ge 23%"}, {"frequency_cm-1": 104, "symmetry": "B1u (∥ c)", "relative_intensity": 13, "raman_active": false, "kinetic_energy": "Sb 39%, Ge 32%, Se 28%"}, {"frequency_cm-1": 105, "symmetry": "B2g", "relative_intensity": null, "raman_active": true, "kinetic_energy": "Sb 69%, Ge 21%"}, {"frequency_cm-1": 105, "symmetry": "B2u (∥ b)", "relative_intensity": 9, "raman_active": false, "kinetic_energy": "Sb 58%, Ge 21%, Se 21%"}, {"frequency_cm-1": 113, "symmetry": "B2g", "relative_intensity": null, "raman_active": true, "kinetic_energy": "Se 50%, Ge 33%, Sb 17%"}, {"frequency_cm-1": 114, "symmetry": "B1g", "relative_intensity": null, "raman_active": true, "kinetic_energy": "Sb 43%, Ge 31%, Se 26%"}, {"frequency_cm-1": 116, "symmetry": "B2u (∥ b)", "relative_intensity": 3, "raman_active": false, "kinetic_energy": "Se 38%, Sb 32%, Ge 30%"}, {"frequency_cm-1": 116, "symmetry": "B3u (∥ a)", "relative_intensity": 1, "raman_active": false, "kinetic_energy": "Se 38%, Sb 37%, Ge 25%"}, {"frequency_cm-1": 120, "symmetry": "B3g", "relative_intensity": null, "raman_active": true, "kinetic_energy": "Sb 38%, Se 38%, Ge 24%"}, {"frequency_cm-1": 150, "symmetry": "B1g", "relative_intensity": null, "raman_active": true, "kinetic_energy": "Sb 56%, Se 37%"}, {"frequency_cm-1": 150, "symmetry": "B1u (∥ c)", "relative_intensity": 12, "raman_active": false, "kinetic_energy": "Sb 52%, Se 40%"}, {"frequency_cm-1": 154, "symmetry": "B3g", "relative_intensity": null, "raman_active": true, "kinetic_energy": "Se 49%, Sb 37%"}, {"frequency_cm-1": 155, "symmetry": "B3u (∥ a)", "relative_intensity": 2, "raman_active": false, "kinetic_energy": "Se 50%, Sb 36%"}, {"frequency_cm-1": 157, "symmetry": "Au", "relative_intensity": null, "raman_active": false, "kinetic_energy": "Sb 57%, Se 33%"}, {"frequency_cm-1": 157, "symmetry": "Ag", "relative_intensity": null, "raman_active": true, "kinetic_energy": "Sb 65%, Se 27%"}, {"frequency_cm-1": 161, "symmetry": "B1u (∥ c)", "relative_intensity": 0, "raman_active": false, "kinetic_energy": "Sb 96%"}, {"frequency_cm-1": 161, "symmetry": "B1g", "relative_intensity": null, "raman_active": true, "kinetic_energy": "Sb 93%"}, {"frequency_cm-1": 164, "symmetry": "Au", "relative_intensity": null, "raman_active": false, "kinetic_energy": "Sb 90%"}, {"frequency_cm-1": 164, "symmetry": "Ag", "relative_intensity": null, "raman_active": true, "kinetic_energy": "Sb 85%"}, {"frequency_cm-1": 172, "symmetry": "Ag", "relative_intensity": null, "raman_active": true, "kinetic_energy": "Sb 49%, Se 42%"}, {"frequency_cm-1": 173, "symmetry": "Au", "relative_intensity": null, "raman_active": false, "kinetic_energy": "Sb 49%, Se 42%"}, {"frequency_cm-1": 201, "symmetry": "B2u (∥ b)", "relative_intensity": 5, "raman_active": false, "kinetic_energy": "Ge 72%, Sb 27%"}, {"frequency_cm-1": 201, "symmetry": "B2g", "relative_intensity": null, "raman_active": true, "kinetic_energy": "Ge 72%, Sb 27%"}, {"frequency_cm-1": 202, "symmetry": "B3u (∥ a)", "relative_intensity": 60, "raman_active": false, "kinetic_energy": "Ge 71%, Sb 29%"}, {"frequency_cm-1": 205, "symmetry": "B3g", "relative_intensity": null, "raman_active": true, "kinetic_energy": "Ge 70%, Sb 30%"}, {"frequency_cm-1": 228, "symmetry": "B2u (∥ b)", "relative_intensity": 93, "raman_active": false, "kinetic_energy": "Ge 70%, Sb 18%"}, {"frequency_cm-1": 228, "symmetry": "B2g", "relative_intensity": null, "raman_active": true, "kinetic_energy": "Ge 70%, Sb 19%"}, {"frequency_cm-1": 232, "symmetry": "B1g", "relative_intensity": null, "raman_active": true, "kinetic_energy": "Ge 71%, Sb 23%"}, {"frequency_cm-1": 232, "symmetry": "B1u (∥ c)", "relative_intensity": 0, "raman_active": false, "kinetic_energy": "Ge 70%, Sb 23%"}, {"frequency_cm-1": 241, "symmetry": "B3u (∥ a)", "relative_intensity": 100, "raman_active": false, "kinetic_energy": "Ge 56%, Se 40%", "motion": "stretches Ge–Se"}, {"frequency_cm-1": 244, "symmetry": "B3g", "relative_intensity": null, "raman_active": true, "kinetic_energy": "Ge 55%, Se 40%", "motion": "stretches Ge–Se"}, {"frequency_cm-1": 249, "symmetry": "Au", "relative_intensity": null, "raman_active": false, "kinetic_energy": "Ge 53%, Se 42%", "motion": "stretches Ge–Se"}, {"frequency_cm-1": 250, "symmetry": "Ag", "relative_intensity": null, "raman_active": true, "kinetic_energy": "Ge 54%, Se 41%", "motion": "stretches Ge–Se"}, {"frequency_cm-1": 250, "symmetry": "B2u (∥ b)", "relative_intensity": 70, "raman_active": false, "kinetic_energy": "Ge 61%, Se 34%", "motion": "stretches Ge–Se"}, {"frequency_cm-1": 250, "symmetry": "B2g", "relative_intensity": null, "raman_active": true, "kinetic_energy": "Ge 59%, Se 37%", "motion": "stretches Ge–Se"}, {"frequency_cm-1": 257, "symmetry": "B1u (∥ c)", "relative_intensity": 1, "raman_active": false, "kinetic_energy": "Ge 55%, Se 41%", "motion": "stretches Ge–Se"}, {"frequency_cm-1": 259, "symmetry": "B1g", "relative_intensity": null, "raman_active": true, "kinetic_energy": "Ge 55%, Se 41%", "motion": "stretches Ge–Se"}, {"frequency_cm-1": 269, "symmetry": "B3g", "relative_intensity": null, "raman_active": true, "kinetic_energy": "Ge 62%, Se 38%", "motion": "stretches Ge–Se"}, {"frequency_cm-1": 269, "symmetry": "B3u (∥ a)", "relative_intensity": 13, "raman_active": false, "kinetic_energy": "Ge 61%, Se 38%", "motion": "stretches Ge–Se"}, {"frequency_cm-1": 271, "symmetry": "Au", "relative_intensity": null, "raman_active": false, "kinetic_energy": "Ge 61%, Se 35%", "motion": "stretches Ge–Se"}, {"frequency_cm-1": 271, "symmetry": "Ag", "relative_intensity": null, "raman_active": true, "kinetic_energy": "Ge 62%, Se 36%", "motion": "stretches Ge–Se"}, {"frequency_cm-1": 276, "symmetry": "B2g", "relative_intensity": null, "raman_active": true, "kinetic_energy": "Ge 64%, Se 35%", "motion": "stretches Ge–Se"}, {"frequency_cm-1": 278, "symmetry": "B2u (∥ b)", "relative_intensity": 27, "raman_active": false, "kinetic_energy": "Ge 65%, Se 34%", "motion": "stretches Ge–Se"}, {"frequency_cm-1": 301, "symmetry": "B1u (∥ c)", "relative_intensity": 48, "raman_active": false, "kinetic_energy": "Ge 67%, Se 29%", "motion": "stretches Ge–Se"}, {"frequency_cm-1": 304, "symmetry": "B1g", "relative_intensity": null, "raman_active": true, "kinetic_energy": "Ge 66%, Se 30%", "motion": "stretches Ge–Se"}]}, "ground_state": {"method": "r²SCAN+rVV10", "program": "dft", "energy_above_hull_meV_per_atom": 14, "magnetic_order": "none"}, "notes_on_the_results": {"notes": ["The second strongest line, at 228 cm⁻¹, is 93% as strong as the strongest, so a small error could make them change places.", "The Born charges, as means over directions and each element's atoms, are 1.79 for Ge, 0.05 for Sb and −1.83 for Se. A line's dipole needn't follow from the mean Born charges, since their principal values run from 0.71 to 2.75 for Ge, from −0.57 to 0.50 for Sb and from −2.46 to −0.98 for Se."]}, "run_times": {"this_property": ["r²SCAN+rVV10 finite-difference Γ-point phonons with their ground state (24 atoms, 32 k-points): 6.2 min on 16 vCPUs (Intel Xeon).", "r²SCAN DFPT permittivity and Born charges with their ground state (24 atoms, 32 k-points, further k-points of its own for the field's response): 4.8 min on 16 vCPUs (Intel Xeon).", "Together these used 2.9 vCPU-hours."]}}